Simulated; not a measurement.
{"series": "Adsorption of the compounds MF6 on TiN(111), with a full layer of O in the places of the next N, and H on one O in three", "what_changes": "the central atom M", "about": "These values are gathered from the members' own records, and the series may have further members that aren't given here. A pair of members is compared in the methods that have both. The methods disagree on it if two put it in opposite orders, each by more than any stated margin, and it's otherwise too close to tell if one is within that margin. Signs are counted likewise. A percentage is null where the mean size is within the margin. Agreement between methods doesn't show that they're right.", "quantities": [{"quantity": "adsorption energy, in eV", "methods_and_checks": ["Plane-wave PAW DFT, with one adsorbate in a periodic slab's cell. A learned potential proposed the poses, r²SCAN+rVV10 relaxed the best, and the other functionals took its lowest structure, which they relaxed again on metals and left as it was elsewhere, so another form may be lower in them. Each value is for the lowest structure found in which the adsorbate stays whole, counted from the clean slab and the free adsorbate, and is negative for binding. A member that reacted in every start, or in effect in its lowest structure, is missing. Reactions weren't searched for and no barrier was calculated, so a member with no remark on a lower product may be only metastable too. Members can also differ in their cell, as each one's coverage shows, and unlike surfaces in their slab's thickness and in how fully they're ended."], "members": [{"member": "SF6", "note": "1.1 per nm²; no bond to the surface; the search also met a lower product of a reaction, at -3.95 eV in r²SCAN+rVV10; its class is unchecked against measurements", "r²SCAN+rVV10": -0.3, "rev-vdW-DF2": -0.22}, {"member": "MoF6", "note": "1.1 per nm²; F bonded to the surface's Ti at 2.00 Å, hydrogen-bonded, with 3 Ti–N and 1 O–H bonds of the slab opened, in effect an addition, in which its F atoms have largely pulled a Ti out of the surface; its class is unchecked against measurements", "r²SCAN+rVV10": -2.53, "rev-vdW-DF2": -1.63, "vdW-DF2": -2.9}, {"member": "WF6", "note": "1.1 per nm²; hydrogen-bonded; its class is unchecked against measurements", "r²SCAN+rVV10": -0.97, "rev-vdW-DF2": -0.77, "vdW-DF2": -0.94}], "agreement": {"margin": 0.05, "all methods": {"on_each_member's_sign": {"agree": 3, "disagree": 0}, "on_each_pair's_order": {"agree": 3, "disagree": 0}}, "rev-vdW-DF2 against r²SCAN+rVV10": {"on_each_member's_sign": {"agree": 3, "disagree": 0}, "on_each_pair's_order": {"agree": 3, "disagree": 0}, "mean_difference": 0.393, "mean_absolute_difference_as_percent_of_the_mean_size": 31.1, "mean_absolute_difference_in_changes_between_members_as_percent_of_their_mean_size": 36.8}, "vdW-DF2 against r²SCAN+rVV10": {"on_each_member's_sign": {"agree": 2, "disagree": 0}, "on_each_pair's_order": {"agree": 1, "disagree": 0}, "mean_difference": -0.17, "mean_absolute_difference_as_percent_of_the_mean_size": 11.4, "mean_absolute_difference_in_changes_between_members_as_percent_of_their_mean_size": 25.6}}}]}